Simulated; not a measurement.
{"material": "amorphous Si₄₉Sr₃₀La₁₁Mg₁₀ oxide", "family": "silicate, aluminate and oxynitride glasses", "design": {"Al": 0, "Mg": 10, "Sr": 30, "La": 11, "Y": 0, "Sc": 0, "Ta": 0, "Ti": 0, "nitrogen": 0}, "nominal_atomic_percent": {"Si": 19.25, "Sr": 11.79, "La": 4.32, "Mg": 3.93, "O": 60.71}, "method": "One small cell of this glass, which a learned potential quenched from the melt. r²SCAN in the DFT code relaxed the atoms without spin, in a cell whose volume the potential had set, and HSE06 was run on the result. A gap lies between a cell's highest filled and lowest empty levels at Γ, so tail and defect states count. The formation energy is from the elements' crystals and O₂ and N₂ molecules, with no correction. The quench is many orders of magnitude faster than any real melt's, and the glass has no hydrogen or pores, so a deposited film may be denser or lighter. This composition may crystallise or unmix when it is really melted.", "check_against_measurements": "None of these values has been checked against measurements.", "atoms_in_the_cell": {"La": 4, "Mg": 3, "O": 48, "Si": 15, "Sr": 9}, "shows_crystalline_order": false, "formation_energy_ev_per_atom": -3.187, "r2scan_gap_ev": 4.524, "hse06_gap_ev": 5.665, "relaxation": {"converged": true, "steps": 7, "energy_change_ev": -0.105, "largest_force_left_ev_per_angstrom": 0.051}, "structure_from_the_learned_potential": {"cubic_cell_side_angstrom": 10.524, "positions_angstrom": {"La": [[4.958, 9.146, 3.433], [7.951, 8.655, 0.312], [0.644, 6.938, 6.984], [9.173, 1.322, 3.862]], "Mg": [[8.667, 5.224, 9.393], [4.566, 0.47, 6.128], [9.515, 8.425, 3.682]], "O": [[5.859, 9.43, 5.666], [4.064, 4.64, 5.911], [1.377, 3.737, 3.732], [3.077, 8.394, 2.227], [1.48, 10.191, 1.023], [4.358, 3.769, 8.448], [7.935, 1.761, 8.398], [3.416, 2.152, 6.542], [6.859, 10.459, 9.898], [3.275, 6.964, 6.807], [1.423, 5.116, 9.841], [1.596, 2.436, 9.423], [9.643, 9.59, 2.108], [0.342, 5.873, 1.557], [9.991, 3.813, 8.697], [9.904, 3.074, 5.445], [7.882, 10.109, 7.265], [7.934, 7.802, 6.098], [8.421, 4.918, 0.896], [9.922, 6.84, 9.749], [8.539, 5.821, 7.479], [4.943, 1.036, 4.155], [6.246, 8.296, 1.788], [0.766, 8.303, 4.699], [0.97, 9.275, 7.071], [8.681, 6.918, 2.674], [5.432, 0.627, 7.87], [5.495, 3.341, 2.933], [6.925, 4.231, 9.126], [7.155, 2.349, 4.83], [5.894, 6.289, 6.795], [0.566, 0.459, 5.06], [5.217, 3.31, 0.324], [2.966, 9.948, 5.276], [9.472, 4.398, 3.249], [0.349, 5.645, 5.172], [7.074, 1.276, 2.464], [7.07, 7.668, 8.718], [5.054, 5.876, 10.114], [3.352, 2.103, 1.726], [9.72, 10.358, 10.129], [3.569, 4.762, 1.934], [4.603, 6.784, 4.411], [1.925, 4.219, 7.457], [10.159, 1.576, 1.586], [1.789, 7.618, 0.094], [3.615, 9.457, 10.287], [8.327, 9.773, 4.607]], "Si": [[3.448, 3.658, 7.068], [5.405, 4.422, 9.574], [0.041, 4.206, 4.52], [7.442, 9.345, 5.881], [4.328, 3.368, 1.758], [4.46, 6.256, 5.944], [1.371, 9.622, 5.504], [1.06, 3.824, 8.817], [6.166, 1.976, 3.616], [0.717, 6.432, 0.024], [7.355, 6.888, 7.334], [9.278, 5.554, 2.104], [2.528, 8.936, 0.809], [6.965, 0.471, 8.364], [10.41, 0.04, 1.049]], "Sr": [[4.582, 7.844, 8.819], [5.878, 5.954, 2.024], [7.824, 2.274, 0.298], [3.797, 1.271, 9.725], [2.277, 6.322, 3.472], [10.279, 0.817, 7.967], [1.265, 3.359, 1.324], [7.857, 3.563, 6.83], [2.573, 1.74, 4.239]]}}, "structure_relaxed_by_dft": {"cubic_cell_side_angstrom": 10.524, "positions_angstrom": {"La": [[4.954, 9.128, 3.425], [7.939, 8.701, 0.305], [0.617, 6.96, 6.941], [9.142, 1.324, 3.879]], "Mg": [[8.672, 5.216, 9.377], [4.589, 0.469, 6.094], [9.514, 8.418, 3.693]], "O": [[5.849, 9.407, 5.68], [4.073, 4.648, 5.916], [1.366, 3.727, 3.768], [3.019, 8.376, 2.26], [1.469, 10.176, 1.053], [4.375, 3.776, 8.435], [7.994, 1.767, 8.371], [3.411, 2.155, 6.516], [6.837, 10.505, 9.865], [3.248, 6.969, 6.801], [1.473, 5.125, 9.85], [1.652, 2.457, 9.435], [9.614, 9.594, 2.116], [0.345, 5.872, 1.542], [10.024, 3.819, 8.738], [9.839, 3.103, 5.454], [7.87, 10.107, 7.26], [7.949, 7.796, 6.128], [8.403, 4.952, 0.889], [9.934, 6.816, 9.71], [8.516, 5.785, 7.465], [4.939, 0.997, 4.085], [6.253, 8.277, 1.781], [0.764, 8.287, 4.734], [0.989, 9.28, 7.078], [8.697, 6.911, 2.695], [5.468, 0.73, 7.817], [5.457, 3.34, 2.941], [6.936, 4.2, 9.135], [7.108, 2.318, 4.832], [5.872, 6.317, 6.82], [0.563, 0.447, 5.047], [5.214, 3.287, 0.326], [2.961, 9.938, 5.258], [9.474, 4.37, 3.21], [0.319, 5.664, 5.133], [7.099, 1.329, 2.436], [7.073, 7.643, 8.74], [5.069, 5.84, 10.147], [3.338, 2.102, 1.71], [9.706, 10.454, 10.176], [3.556, 4.767, 1.919], [4.605, 6.779, 4.421], [1.932, 4.215, 7.447], [10.221, 1.58, 1.671], [1.771, 7.634, 0.081], [3.627, 9.446, 10.336], [8.305, 9.751, 4.604]], "Si": [[3.461, 3.655, 7.062], [5.413, 4.398, 9.579], [0.014, 4.203, 4.518], [7.435, 9.326, 5.889], [4.315, 3.371, 1.749], [4.446, 6.266, 5.958], [1.374, 9.627, 5.506], [1.099, 3.839, 8.824], [6.15, 1.968, 3.588], [0.72, 6.422, 0.008], [7.353, 6.881, 7.349], [9.284, 5.558, 2.099], [2.511, 8.925, 0.831], [6.979, 0.51, 8.332], [10.412, 0.055, 1.096]], "Sr": [[4.563, 7.777, 8.862], [5.923, 5.941, 2.037], [7.894, 2.275, 0.264], [3.857, 1.254, 9.742], [2.284, 6.295, 3.483], [10.309, 0.849, 7.974], [1.283, 3.383, 1.324], [7.761, 3.561, 6.799], [2.564, 1.714, 4.198]]}}, "run_times": ["a learned potential's quench at 7 K/ps in LAMMPS, 4 melts to a run, 4 runs (397 to 402 atoms): 4,212 to 4,335 s each on 4 vCPUs (AMD EPYC).", "a learned potential's quench of 6 small cells in LAMMPS (79 atoms): 207 s on 4 vCPUs (AMD EPYC).", "r²SCAN relaxation, 6 runs (79 to 81 atoms): 19 to 100 s each on 16 vCPUs (AMD EPYC, Intel Xeon).", "r²SCAN single point, 6 runs (79 to 81 atoms): 12 to 26 s each on 16 vCPUs (Intel Xeon).", "HSE06 single point, 6 runs (79 to 81 atoms): 27 to 65 s each on 16 vCPUs (Intel Xeon)."]}